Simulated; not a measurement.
{"material": "P-3m1 Sb₂Te(0001) on Fm-3m MgO(100)", "family": "metals on semiconductors and insulators", "design": {"substrate": "MgO", "film": "Sb2Te", "fit": 1}, "method": "One abrupt interface between two stoichiometric slabs in vacuum, at 0 K, with the film strained to the substrate. Each crystal was relaxed beforehand in r²SCAN+rVV10 in VASP. The learned potential PET-MAD ranked its faces and endings, and with D3 chose the arrangement, and but for a ferromagnet set the film's thinning and inner displacements and each slab's far face, which DFT holds as they are. r²SCAN+rVV10 in our DFT code (PAW, 480 eV, dipole correction) relaxed up to 6 Å on each side of the interface, and the same atoms of each slab alone, for up to three pairs of endings. The values are those of the pair with the highest work of separation less what its two cuts cost in the potential. Band edges are those of the unstrained bulk crystals in HSE06, plus any spin–orbit shift from r²SCAN in VASP, lined up by the atoms' potentials in each slab's middle, and followed to the interface along any field there.", "check_against_measurements": {"summary": "The barriers were compared with published measurements on 249 pairs, whatever face was measured and with a pair's two barriers related by its measured gap, and were 0.45 eV off for electrons and 0.53 for holes (root mean square), with the largest misses on wide gaps. Their differences between two substrates under one metal beat predicting none, though for electrons only narrowly without the gaps of over 5 eV, but those between two metals on one substrate didn't: they were 0.44 eV off against 0.38, though 70% of those measured at 0.2 eV or more had the right sign. The works were compared with those of 62 pairs, mostly from liquid drops on ceramics or glass and then raised by 28% (the median by which the solid metals' calculated surface energies exceed their liquids' measured surface tensions), and were 0.76 J/m² too high on average, most of all on nitrides, SiC and diamond, and their differences were worse than predicting none (1.04 against 0.54 J/m²). The dipole is unchecked. Where two metals' barriers were calculated to differ by 0.65 eV or more, the measured difference was typically a third of that, so a ranking of metals is the calculation's, and may not hold in real contacts. The 25 electron barriers that were calculated at 0.6 eV or less, with 1.5 eV or more for holes, were 0.5 eV too low on average. About a fifth of the library was added after this comparison: most of its magnets, ordered alloys and semimetals, every crystal of over 24 atoms, and those with Pr, Nd or a noble gas. Eleven electron barriers with those metals, seven of them Cr's, were then 0.77 eV off, or 0.43 without Cr on BN, which was 2.2 eV too low. Three more were stopped unfinished.", "properties": {"electron barrier": {"bar": "missed, with an error in a change of substrate of 0.63 eV, against a bar of 0.40 and 1.31 for predicting no change", "least_change_taken_as_resolved": "0.65 eV"}, "hole barrier": {"bar": "missed, with an error in a change of substrate of 0.80 eV, against a bar of 0.40 and 1.71 for predicting no change", "least_change_taken_as_resolved": "0.8 eV"}}, "failed": {"a barrier's change between two metals on one substrate": "an error of 0.44 eV, against a bar of 0.40 and 0.38 for predicting no change", "work of separation": "an error in a change of 1.04 J/m², against a bar of 0.45 and 0.54 for predicting no change"}}, "known_limit": "Against measurements of liquid metals on crystals with a gap, this method's works of separation did worse than predicting no change. They are those of ideal, clean faces, and can be many times the measured ones, above all on diamond, SiC and nitrides. Where a line on other endings gives only their values, their warnings weren't printed. Such an ending may have a field, charge in its bands, next to no gap or rearranged atoms, as about half of those in a test of junctions did. Our DFT code often warns that a k-mesh, which is shifted off Γ, lacks the crystal's symmetry. For 107 bulk crystals with that warning, the HSE06 gaps were within 0.1 eV of VASP's. Its effect on the slabs is untested.", "warnings": ["Nothing tests whether the two crystals would react, or whether this interface could be grown. Other faces, endings or oxygen contents can give very different values."], "substrate": {"formula": "MgO", "space_group": "Fm-3m", "lattice_lengths_A": [4.185, 4.185, 4.185], "face": "(100)", "cells_in_the_ending": 1, "outer_planes_before_relaxing": "MgO, MgO at 2.1 Å", "hse06_gap_eV": 6.69, "spin_orbit_coupling_included": false, "bare_ionisation_energy_eV": 6.3, "bare_electron_affinity_eV": -0.4}, "film": {"formula": "Sb2Te", "space_group": "P-3m1", "lattice_lengths_A": [4.316, 4.316, 17.768], "face": "(0001)", "cells_in_the_ending": 1, "outer_planes_before_relaxing": "Te, Sb at 1.7 Å", "bare_work_function_eV": 4.32}, "fit": "5 cells of Sb₂Te(0001) on 9 of MgO(100), with [11-20] along [001], in 78.8 Å² and 207 atoms; the film is strained by +0.8% and −3.0% in the plane and +2.0% along its normal", "values": {"electron_barrier_eV": 4.61, "hole_barrier_eV": 2.09, "work_of_separation_J_per_m2": 0.32, "shortest_distance_across_A": 3.42, "interface_dipole_eV": 0.11}, "standard_errors": {"electron_barrier_eV": 0.11, "hole_barrier_eV": 0.11, "interface_dipole_eV": 0.07, "shortest_distance_across_A": 0.03}, "definitions": {"electron_barrier_eV": "The substrate's conduction edge less the Fermi level.", "hole_barrier_eV": "The Fermi level less the substrate's valence edge.", "work_of_separation_J_per_m2": "The energy to part the interface into two relaxed slabs, with the film still strained.", "shortest_distance_across_A": "The shortest distance between an atom of the substrate and one of the film.", "interface_dipole_eV": "How far joining raises the film's levels against the substrate's, from where a common vacuum level puts them.", "standard_errors": "Rough allowances for tied endings, a field in a slab or charge in r²SCAN's bands. They aren't statistical, and leave out the method's own error."}, "search": ["the learned potential PET-MAD, with D3's dispersion, relaxed 32 placings of 2 pairs of endings, and has a work of separation of 0.50 J/m² for this one", "MgO ends, before relaxing and in one cell of its face, in MgO, MgO at 2.1 Å", "Sb₂Te ends, before relaxing and in one cell of its face, in Te, Sb at 1.7 Å"], "other_endings": ["in the same DFT with Sb₂Te ending in Sb, Sb at 1.5 Å, which ranks 0.00 J/m² behind: electron barrier 4.38 eV, hole barrier 2.31 eV, dipole +0.24 eV and work of separation 0.32 J/m²", "another pair of endings ties with the first, in this ranking or in the potential's alone, so its values could have come first"], "bonding": "shortest distance across 3.42 Å (Te–Mg, the film's atom first); contacts within 1.17 times their covalent radii and 0.7 Å of both atoms' shortest: none", "structure": {"cell_A": [[2.959, 2.959, 0.0], [-14.795, 11.836, 0.0], [0.0, 0.0, 50.4]], "symbols": "Mg O Mg O Mg O Mg O Mg O Mg O Mg O Mg O Mg O Mg O Mg O Mg O Mg O Mg O Mg O Mg O Mg O Mg O Mg O Mg O Mg O Mg O Mg O Mg O Mg O Mg O Mg O Mg O Mg O Mg O Mg O Mg O Mg O Mg O Mg O Mg O Mg O Mg O Mg O Mg O Mg O Mg O Mg O Mg O Mg O Mg O Mg O Mg O Mg O Mg O Mg O Mg O Mg O Mg O Mg O Mg O Mg O Mg O Mg O Mg O Mg O Mg O Mg O Mg O Mg O Mg O Mg O Mg O Mg O Mg O Mg O Mg O Mg O Mg O Mg O Mg O Mg O Mg O Mg O Mg O Mg O Sb Sb Sb Sb Te Sb Te Sb Te Sb Sb Sb Sb Te Sb Te Sb Te Sb Sb Sb Sb Te Sb Te Sb Te Sb Sb Sb Sb Te Sb Te Sb Te Sb Sb Sb Sb Te Sb Te Sb Te", "substrate_atoms": 162, "positions_from_the_learned_potential_A": [[-11.84, 11.84, 7.52], [-10.36, 13.32, 7.5], [-10.36, 13.32, 9.61], [-11.84, 11.84, 9.63], [-11.84, 11.84, 11.7], [-10.36, 13.32, 11.72], [-10.36, 13.32, 13.8], [0.0, 0.0, 13.8], [-11.84, 11.84, 15.9], [-10.36, 13.32, 15.9], [-10.36, 13.32, 17.99], [-8.88, 11.84, 17.99], [-11.83, 11.84, 20.1], [-10.35, 13.32, 20.06], [-10.35, 13.32, 22.19], [-11.83, 11.84, 22.15], [-11.83, 11.84, 24.31], [-10.34, 13.33, 24.25], [-8.88, 8.88, 7.52], [-7.4, 10.36, 7.5], [-7.4, 10.36, 9.61], [-8.88, 8.88, 9.63], [-8.88, 8.88, 11.7], [-7.4, 10.36, 11.72], [-7.4, 10.36, 13.8], [-8.88, 11.84, 13.8], [-8.88, 8.88, 15.9], [-7.4, 10.36, 15.9], [-7.4, 10.36, 17.99], [-5.92, 8.88, 17.99], [-8.88, 8.88, 20.1], [-7.4, 10.36, 20.06], [-7.4, 10.35, 22.19], [-8.88, 8.87, 22.15], [-8.88, 8.87, 24.31], [-7.41, 10.35, 24.25], [-8.88, 11.84, 7.52], [-10.36, 10.36, 7.5], [-10.36, 10.36, 9.61], [-8.88, 11.84, 9.63], [-8.88, 11.84, 11.7], [-10.36, 10.36, 11.72], [-10.36, 10.36, 13.8], [-11.84, 11.84, 13.8], [-8.88, 11.84, 15.9], [-10.36, 10.36, 15.9], [-10.36, 10.36, 17.99], [-8.88, 8.88, 17.99], [-8.88, 11.84, 20.1], [-10.36, 10.36, 20.06], [-10.36, 10.36, 22.19], [-8.88, 11.84, 22.15], [-8.88, 11.83, 24.28], [-10.35, 10.35, 24.26], [-5.92, 5.92, 7.52], [-4.44, 7.4, 7.5], [-4.44, 7.4, 9.61], [-5.92, 5.92, 9.63], [-5.92, 5.92, 11.7], [-4.44, 7.4, 11.72], [-4.44, 7.4, 13.8], [-5.92, 8.88, 13.8], [-5.92, 5.92, 15.9], [-4.44, 7.4, 15.9], [-4.44, 7.4, 17.99], [-2.96, 5.92, 17.99], [-5.92, 5.92, 20.1], [-4.44, 7.4, 20.06], [-4.43, 7.4, 22.19], [-5.91, 5.92, 22.15], [-5.91, 5.93, 24.31], [-4.42, 7.41, 24.25], [-5.92, 8.88, 7.52], [-7.4, 7.4, 7.5], [-7.4, 7.4, 9.61], [-5.92, 8.88, 9.63], [-5.92, 8.88, 11.7], [-7.4, 7.4, 11.72], [-7.4, 7.4, 13.8], [-8.88, 8.88, 13.8], [-5.92, 8.88, 15.9], [-7.4, 7.4, 15.9], [-7.4, 7.4, 17.99], [-5.92, 5.92, 17.99], [-5.92, 8.88, 20.1], [-7.4, 7.4, 20.06], [-7.4, 7.4, 22.19], [-5.92, 8.88, 22.15], [-5.92, 8.88, 24.27], [-7.4, 7.4, 24.26], [-2.96, 2.96, 7.52], [-1.48, 4.44, 7.5], [-1.48, 4.44, 9.61], [-2.96, 2.96, 9.63], [-2.96, 2.96, 11.7], [-1.48, 4.44, 11.72], [-1.48, 4.44, 13.8], [-2.96, 5.92, 13.8], [-2.96, 2.96, 15.9], [-1.48, 4.44, 15.9], [-1.48, 4.44, 17.99], [-0.0, 2.96, 17.99], [-2.96, 2.96, 20.1], [-1.48, 4.44, 20.06], [-1.48, 4.44, 22.19], [-2.96, 2.96, 22.16], [-2.96, 2.96, 24.3], [-1.48, 4.43, 24.26], [-2.96, 5.92, 7.52], [-4.44, 4.44, 7.5], [-4.44, 4.44, 9.61], [-2.96, 5.92, 9.63], [-2.96, 5.92, 11.7], [-4.44, 4.44, 11.72], [-4.44, 4.44, 13.8], [-5.92, 5.92, 13.8], [-2.96, 5.92, 15.9], [-4.44, 4.44, 15.9], [-4.44, 4.44, 17.99], [-2.96, 2.96, 17.99], [-2.96, 5.92, 20.1], [-4.44, 4.44, 20.06], [-4.44, 4.44, 22.19], [-2.95, 5.92, 22.16], [-2.95, 5.92, 24.29], [-4.43, 4.45, 24.26], [2.96, 2.96, 7.52], [1.48, 1.48, 7.5], [1.48, 1.48, 9.61], [2.96, 2.96, 9.63], [2.96, 2.96, 11.7], [1.48, 1.48, 11.72], [1.48, 1.48, 13.8], [-0.0, 2.96, 13.8], [0.0, 0.0, 15.9], [1.48, 1.48, 15.9], [1.48, 1.48, 17.99], [-11.84, 11.84, 17.99], [-14.79, 11.84, 20.1], [-13.31, 13.32, 20.06], [-13.31, 13.32, 22.19], [-14.79, 11.84, 22.15], [-14.79, 11.84, 24.28], [-13.3, 13.32, 24.26], [-0.0, 2.96, 7.52], [-1.48, 1.48, 7.5], [-1.48, 1.48, 9.61], [-0.0, 2.96, 9.63], [-0.0, 2.96, 11.7], [-1.48, 1.48, 11.72], [-1.48, 1.48, 13.8], [-2.96, 2.96, 13.8], [-0.0, 2.96, 15.9], [-1.48, 1.48, 15.9], [-1.48, 1.48, 17.99], [2.96, 2.96, 17.99], [0.0, 2.96, 20.1], [-1.48, 1.48, 20.06], [-1.48, 1.48, 22.19], [0.0, 2.96, 22.16], [0.0, 2.95, 24.3], [-1.49, 1.47, 24.26], [-7.65, 6.18, 42.9], [-2.93, 7.39, 41.36], [-5.34, 6.83, 39.02], [-7.73, 6.26, 37.49], [-2.96, 7.41, 34.85], [-5.33, 6.82, 33.14], [-7.73, 6.3, 31.15], [-3.03, 7.48, 29.21], [-5.46, 6.87, 27.51], [-3.51, 5.0, 42.9], [-1.75, 3.25, 41.36], [-1.2, 5.65, 39.02], [-3.58, 5.08, 37.49], [-1.78, 3.27, 34.85], [-1.19, 5.64, 33.14], [-3.61, 5.08, 31.16], [-1.84, 3.37, 29.21], [-1.27, 5.74, 27.52], [0.64, 3.82, 42.9], [-12.4, 13.9, 41.36], [-0.01, 1.5, 39.02], [0.56, 3.89, 37.49], [-12.43, 13.92, 34.85], [-0.01, 1.5, 33.14], [0.54, 3.91, 31.15], [-12.53, 13.99, 29.2], [-0.09, 1.64, 27.51], [-12.98, 11.51, 42.9], [-11.22, 9.76, 41.36], [-10.67, 12.16, 39.02], [-13.05, 11.58, 37.49], [-11.24, 9.78, 34.85], [-10.66, 12.15, 33.14], [-13.06, 11.62, 31.15], [-11.3, 9.88, 29.2], [-10.82, 12.21, 27.5], [-8.83, 10.33, 42.9], [-7.08, 8.57, 41.36], [-9.48, 8.01, 39.02], [-8.91, 10.4, 37.49], [-7.1, 8.59, 34.85], [-9.47, 8.01, 33.14], [-8.95, 10.4, 31.14], [-7.19, 8.66, 29.2], [-9.53, 8.15, 27.49]], "relaxed_positions_A": [[-11.84, 11.84, 7.52], [-10.36, 13.32, 7.5], [-10.36, 13.32, 9.61], [-11.84, 11.84, 9.63], [-11.84, 11.84, 11.7], [-10.36, 13.32, 11.72], [-10.36, 13.32, 13.8], [0.0, 0.0, 13.8], [-11.84, 11.84, 15.9], [-10.36, 13.32, 15.9], [-10.36, 13.32, 17.99], [-8.88, 11.84, 17.99], [-11.84, 11.84, 20.09], [-10.36, 13.32, 20.09], [-10.36, 13.32, 22.19], [-11.83, 11.84, 22.19], [-11.84, 11.84, 24.28], [-10.35, 13.32, 24.3], [-8.88, 8.88, 7.52], [-7.4, 10.36, 7.5], [-7.4, 10.36, 9.61], [-8.88, 8.88, 9.63], [-8.88, 8.88, 11.7], [-7.4, 10.36, 11.72], [-7.4, 10.36, 13.8], [-8.88, 11.84, 13.8], [-8.88, 8.88, 15.9], [-7.4, 10.36, 15.9], [-7.4, 10.36, 17.99], [-5.92, 8.88, 17.99], [-8.88, 8.88, 20.09], [-7.4, 10.36, 20.09], [-7.4, 10.36, 22.19], [-8.88, 8.88, 22.19], [-8.88, 8.88, 24.29], [-7.4, 10.35, 24.3], [-8.88, 11.84, 7.52], [-10.36, 10.36, 7.5], [-10.36, 10.36, 9.61], [-8.88, 11.84, 9.63], [-8.88, 11.84, 11.7], [-10.36, 10.36, 11.72], [-10.36, 10.36, 13.8], [-11.84, 11.84, 13.8], [-8.88, 11.84, 15.9], [-10.36, 10.36, 15.9], [-10.36, 10.36, 17.99], [-8.88, 8.88, 17.99], [-8.88, 11.84, 20.09], [-10.36, 10.36, 20.09], [-10.36, 10.36, 22.2], [-8.88, 11.84, 22.19], [-8.88, 11.84, 24.28], [-10.36, 10.36, 24.31], [-5.92, 5.92, 7.52], [-4.44, 7.4, 7.5], [-4.44, 7.4, 9.61], [-5.92, 5.92, 9.63], [-5.92, 5.92, 11.7], [-4.44, 7.4, 11.72], [-4.44, 7.4, 13.8], [-5.92, 8.88, 13.8], [-5.92, 5.92, 15.9], [-4.44, 7.4, 15.9], [-4.44, 7.4, 17.99], [-2.96, 5.92, 17.99], [-5.92, 5.92, 20.09], [-4.44, 7.4, 20.09], [-4.44, 7.4, 22.19], [-5.92, 5.92, 22.19], [-5.92, 5.92, 24.28], [-4.43, 7.4, 24.3], [-5.92, 8.88, 7.52], [-7.4, 7.4, 7.5], [-7.4, 7.4, 9.61], [-5.92, 8.88, 9.63], [-5.92, 8.88, 11.7], [-7.4, 7.4, 11.72], [-7.4, 7.4, 13.8], [-8.88, 8.88, 13.8], [-5.92, 8.88, 15.9], [-7.4, 7.4, 15.9], [-7.4, 7.4, 17.99], [-5.92, 5.92, 17.99], [-5.92, 8.88, 20.09], [-7.4, 7.4, 20.09], [-7.4, 7.4, 22.2], [-5.92, 8.88, 22.19], [-5.92, 8.88, 24.28], [-7.4, 7.4, 24.31], [-2.96, 2.96, 7.52], [-1.48, 4.44, 7.5], [-1.48, 4.44, 9.61], [-2.96, 2.96, 9.63], [-2.96, 2.96, 11.7], [-1.48, 4.44, 11.72], [-1.48, 4.44, 13.8], [-2.96, 5.92, 13.8], [-2.96, 2.96, 15.9], [-1.48, 4.44, 15.9], [-1.48, 4.44, 17.99], [0.0, 2.96, 17.99], [-2.96, 2.96, 20.09], [-1.48, 4.44, 20.09], [-1.48, 4.44, 22.19], [-2.96, 2.96, 22.19], [-2.96, 2.96, 24.28], [-1.48, 4.43, 24.31], [-2.96, 5.92, 7.52], [-4.44, 4.44, 7.5], [-4.44, 4.44, 9.61], [-2.96, 5.92, 9.63], [-2.96, 5.92, 11.7], [-4.44, 4.44, 11.72], [-4.44, 4.44, 13.8], [-5.92, 5.92, 13.8], [-2.96, 5.92, 15.9], [-4.44, 4.44, 15.9], [-4.44, 4.44, 17.99], [-2.96, 2.96, 17.99], [-2.96, 5.92, 20.09], [-4.44, 4.44, 20.09], [-4.44, 4.44, 22.2], [-2.96, 5.92, 22.19], [-2.96, 5.92, 24.28], [-4.44, 4.44, 24.31], [2.96, 2.96, 7.52], [1.48, 1.48, 7.5], [1.48, 1.48, 9.61], [2.96, 2.96, 9.63], [2.96, 2.96, 11.7], [1.48, 1.48, 11.72], [1.48, 1.48, 13.8], [0.0, 2.96, 13.8], [0.0, 0.0, 15.9], [1.48, 1.48, 15.9], [1.48, 1.48, 17.99], [-11.84, 11.84, 17.99], [-14.8, 11.84, 20.09], [-13.32, 13.32, 20.09], [-13.31, 13.32, 22.19], [-14.8, 11.84, 22.19], [-14.79, 11.84, 24.28], [-13.31, 13.32, 24.31], [-0.0, 2.96, 7.52], [-1.48, 1.48, 7.5], [-1.48, 1.48, 9.61], [-0.0, 2.96, 9.63], [-0.0, 2.96, 11.7], [-1.48, 1.48, 11.72], [-1.48, 1.48, 13.8], [-2.96, 2.96, 13.8], [0.0, 2.96, 15.9], [-1.48, 1.48, 15.9], [-1.48, 1.48, 17.99], [2.96, 2.96, 17.99], [-0.0, 2.96, 20.09], [-1.48, 1.48, 20.09], [-1.48, 1.48, 22.19], [-0.0, 2.96, 22.19], [-0.0, 2.96, 24.28], [-1.48, 1.48, 24.31], [-7.65, 6.18, 42.98], [-2.94, 7.39, 41.44], [-5.34, 6.83, 39.1], [-7.73, 6.26, 37.57], [-2.96, 7.41, 34.93], [-5.33, 6.82, 33.22], [-7.74, 6.29, 31.24], [-3.03, 7.49, 29.26], [-5.44, 6.91, 27.55], [-3.51, 5.0, 42.98], [-1.75, 3.25, 41.44], [-1.2, 5.65, 39.1], [-3.59, 5.08, 37.57], [-1.78, 3.27, 34.93], [-1.19, 5.64, 33.22], [-3.61, 5.09, 31.24], [-1.85, 3.34, 29.25], [-1.29, 5.74, 27.55], [0.63, 3.82, 42.98], [-12.4, 13.9, 41.44], [-0.02, 1.5, 39.1], [0.56, 3.89, 37.57], [-12.43, 13.92, 34.93], [-0.01, 1.5, 33.22], [0.54, 3.91, 31.23], [-12.52, 13.98, 29.25], [-0.1, 1.61, 27.55], [-12.98, 11.51, 42.98], [-11.22, 9.76, 41.44], [-10.67, 12.16, 39.1], [-13.06, 11.58, 37.57], [-11.25, 9.78, 34.93], [-10.66, 12.15, 33.22], [-13.07, 11.61, 31.23], [-11.3, 9.87, 29.26], [-10.78, 12.23, 27.55], [-8.83, 10.33, 42.98], [-7.08, 8.57, 41.44], [-9.48, 8.01, 39.1], [-8.91, 10.4, 37.57], [-7.1, 8.59, 34.93], [-9.48, 8.01, 33.22], [-8.94, 10.41, 31.24], [-7.2, 8.65, 29.26], [-9.56, 8.12, 27.55]], "largest_force_eV_per_A": 0.057}, "run_times": ["structure search with the learned potential PET-MAD and D3 (207 atoms): 205 s on 16 vCPUs (AMD EPYC).", "r²SCAN+rVV10 potentials and edges of a bulk crystal in our DFT code (2 atoms): 6 s on 16 vCPUs (Intel Xeon).", "HSE06 band edges of a bulk crystal in our DFT code (2 atoms): 4 s on 16 vCPUs (AMD EPYC).", "r²SCAN+rVV10 relaxation of a slab in our DFT code, 5 runs (45 to 207 atoms): 113 to 4,283 s each on 16 vCPUs (AMD EPYC, Intel Xeon).", "r²SCAN+rVV10 single point of a slab in our DFT code, 5 runs (45 to 207 atoms): 38 to 558 s each on 16 vCPUs (AMD EPYC, Intel Xeon)."]}